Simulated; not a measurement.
{"formula": "Gd3BiRh4O14", "space_group": "R-3m", "property": "Bader charges", "method": {"name": "r²SCAN, with Bader's analysis of the density", "program": "our DFT code", "known_error": "In our tests on over 100 crystals, our DFT code's and VASP's mean charges of an element differed by 0.01 e in the median, and by about 0.3 e at most, in perchlorates, where our DFT code's match a calculation with all the electrons."}, "notes": ["Sites are numbered by element in the order of the structure's list, and are given only where an element's atoms differ by 0.05 e or more.", "A Bader charge is not an oxidation state: in a salt it's usually smaller, and in an alloy it also counts how the atoms share the space.", "Our own script averages the atoms' charges, and gives any maximum of the density on a bond between two like atoms of a non-metal or metalloid to those atoms.", "Electrons between the atoms, as in an electride, count as an atom's unless the density has a maximum there.", "The values leave out spin–orbit coupling.", "The remaining notes are on the crystal's structure and ground state.", "Without a U, r²SCAN can turn an insulating oxide or halide with moments into a metal.", "The magnetic orders were compared without spin–orbit coupling, which is strong on Rh, and can change which is lowest.", "r²SCAN can give a metal moments that are too large, or that the real one lacks, and can choose the wrong order."], "caution": "The crystal's structure or ground state is in some doubt; see the notes after the results.", "structure": {"cell": {"a": 7.193, "c": 17.79}, "sites": [["Gd", "9d", 0.5, 0, 0.5], ["Bi", "3a", 0, 0, 0], ["Rh", "3b", 0, 0, 0.5], ["Rh", "9e", 0.5, 0, 0], ["O", "6c", 0, 0, 0.1247], ["O", "18h", 0.1388, 0.8612, 0.6947], ["O", "18h", 0.1396, 0.8604, 0.4446]], "relaxed_in": "r²SCAN", "starting_structure": "a guess, made by putting other elements into another crystal's structure, and relaxing or resizing it with learned potentials"}, "values": {"mean_charges_e": {"Gd": 2.18, "Bi": 2.09, "Rh": 1.63, "O": -1.08}, "charges_of_unlike_sites_e": {"O1": -1.35, "O2": -1.02, "O3": -1.06}, "mean_basin_volumes_Å3": {"Gd": 13.9, "Bi": 15.6, "Rh": 11.3, "O": 11.6}}, "ground_state": {"method": "r²SCAN", "program": "our DFT code", "energy_above_hull_meV_per_atom": 0, "magnetic_order": "ferromagnetic", "kind_of_order_is_decided_in_this_method": false}, "notes_on_the_results": {"notes": ["The remaining notes are on the crystal's structure and ground state.", "The magnetic order is undecided, since the lowest states are too close to rank with confidence."]}, "run_times": {"this_property": ["Our DFT code, r²SCAN single point with Bader charges (22 atoms, 7×7×7 k-mesh, spin-polarised): 45 s on 16 vCPUs (AMD EPYC)."]}}